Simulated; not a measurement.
{"formula": "Fr2Li2SiO4", "space_group": "P-1", "property": "effective masses", "method": {"name": "r²SCAN without spin–orbit coupling or phonons, as the bare bands' conductivity masses, averaged over each edge's carriers at 300 K", "program": "The DFT code and BoltzTraP2 26.3.1"}, "notes": ["A carrier's mass is the harmonic mean over directions.", "The distance to the next band is the least at one k-point, among the states within 0.1 eV of the edge.", "Coordinates of k are in the reciprocal axes of the conventional cell.", "The remaining notes are on the crystal's structure and ground state.", "Nearly all the compounds of Fr from which the hull is built are copies of like elements' compounds, so a missing competing phase is likelier than usual.", "The gap in r²SCAN is typically 20 to 30% too narrow, by our tests."], "caution": "Some of these results are doubtful; see the notes after them.", "values": {"electron_mass_mₑ": 0.4, "electron_masses_by_direction_mₑ": {"at 20° from [110]": 0.33, "at 18° from c": 0.42, "at 16° from [1−10]": 0.48}, "electron_density_of_states_mass_mₑ": 0.4, "effective_density_of_conduction_states_at_300_K_per_cm3": 6.2e+18, "conduction_bottom_at": "Γ", "distance_to_the_next_conduction_band_eV": 1.27, "hole_mass_mₑ": 5.0, "hole_masses_by_direction_mₑ": {"at 15° from the normal to the ab plane": 3.2, "at 18° from a": 4.3, "at 9° from b": 19}, "hole_density_of_states_mass_mₑ": 5.1, "effective_density_of_valence_states_at_300_K_per_cm3": 2.9e+20, "valence_top_at": "zone-boundary point k = (0, 0.5, 0.5)", "distance_to_the_next_valence_band_eV": 0.01}, "structure": {"cell": {"a": 5.597, "b": 5.826, "c": 9.632, "alpha": 83.44, "beta": 77.12, "gamma": 87.32}, "sites": [["Fr", "2i", 0.014, 0.1548, 0.2932], ["Fr", "2i", 0.2804, 0.7357, 0.02], ["Li", "2i", 0.1983, 0.5885, 0.4231], ["Li", "2i", 0.4362, 0.1884, 0.4405], ["Si", "2i", 0.3627, 0.3144, 0.6952], ["O", "2i", 0.152, 0.358, 0.5959], ["O", "2i", 0.2447, 0.2012, 0.8565], ["O", "2i", 0.4244, 0.8582, 0.3941], ["O", "2i", 0.4929, 0.4474, 0.301]], "relaxed_in": "r²SCAN", "starting_structure": "a guess, made by putting other elements into another crystal's structure, with its cell estimated from like compounds, by learned potentials and a fit to DFT's volumes"}, "ground_state": {"method": "r²SCAN", "program": "dft", "energy_above_hull_meV_per_atom": 0, "magnetic_order": "none"}, "notes_on_the_results": {"on_the_method": {"known_error": "We have no test on bands as narrow as its holes', whose masses depend strongly on the functional, and whose real carriers often hop as small polarons, while in our tests the electrons' masses of 12 semiconductors were 8% off HSE06's."}}, "run_times": {"this_property": ["r²SCAN single point with band energies, 5 runs (18 atoms, 32 k-points): from 24 s (bands at 98 k-points) to 54 s (bands at 296 k-points) on 16 vCPUs (Intel Xeon), summing to 3.0 min.", "BoltzTraP2, band interpolation and Boltzmann transport (18 atoms, 5 bands, 615 irreducible k-points): 8 s on 4 vCPUs (AMD EPYC).", "Together these used 49 vCPU-minutes."]}}